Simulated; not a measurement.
{"title": "H dissolved in Zr, between its sites and at its vacancies", "series": ["H in elemental metals, at vacancies", "H in elemental metals, between the sites", "Light impurities in Zr, at vacancies", "Light impurities in Zr, between the sites"], "method": "Plane-wave PAW DFT in VASP 6.6.1, in a neutral periodic cell of the ideal crystal, of fixed size, with no spin–orbit coupling. The supercells have no spin, though PBEsol tested the guest's main structures for a moment. The learned potentials PET-MAD-S 1.6 and PET-OMat-S 1.0 proposed structures and shaped the optimiser's steps, and give none of the values. r²SCAN relaxed them with quicker settings: a coarse 2×2×2 k-mesh, a smearing of 0.2 eV, a cutoff of 400 eV, and softer PAW datasets, some with fewer semicore shells. Those also gave the guest's force constants, by central differences with the host held still. Its final energies are single points at 500 eV, with the recommended or harder datasets, on a 5×5×4 mesh in the coarse mesh's density (Harris's energy), extrapolated from a smearing of 0.1 eV to none. For those each structure was given any symmetry that it had within 0.1 Å, and stretched to those datasets' lattice, which was relaxed at 800 eV. r²SCAN+rVV10, PBEsol and RPBE gave single points at those structures on the coarse mesh, stretched to each one's own lattice (for r²SCAN+rVV10 only to first order, by the pressure), and take r²SCAN's correction for the mesh and its force constants. Each relaxed its own gases and elements.", "search": "Each potential relaxed the guest from starts all over the crystal and within 2.8 Å of each vacancy, and shook the lowest forms. r²SCAN screened the unlike low ones by single points, and relaxed the likeliest. A lower form can be missed, and the guest meets no other defect or guest. Twenty random cases were searched again, harder and from another seed but with the same potentials. They gave no lower interstitial, and one trap that was 0.04 eV lower. ", "definitions": "A solution energy is that of putting one guest atom in the crystal, in the lowest form found, and is positive where that costs energy. It's static unless it has the zero-point energies, of the guest and the gas alone. At a vacancy the guest may take the empty site or lie beside it, and the removed atom joins the host. A binding energy is that gained when an interstitial guest meets a vacancy that is already there. A solubility is the guests per host atom in equilibrium with 1 bar of each named gas, for an ideal gas and guests that don't meet. Above about −2 it only says how far the guest's activity must fall for the solution to be dilute, and any compound that the guest forms with the host would cap it. Values at a temperature count the guest's own harmonic vibrations and its equivalent places, but not the host's vibrations, expansion, melting or changes of phase, which can be worth a decade or two. A relaxation volume is the defect's swelling of the crystal at a fixed shape: the rise in the cell's pressure times its volume, over the bulk modulus for an even scaling of the perfect crystal. A free crystal's can differ much where the crystal is anisotropic or its atoms shift under pressure, and a small one even in sign. The strain energy is roughly what the even swelling would release, and hasn't been taken off.", "known_errors": "The main method was set against measurements of hydrogen in metals: 12 heats of solution were off by 24% on average (0.11 eV, at worst 0.29, and 4 too high), and their changes between hosts by 29%, with the right sign in 52 of the 53 large ones; 4 solubilities were off by 0.6 decades on average (at worst 0.8, and 1 too high); 6 vacancies' binding or dissociation energies were off by 10% on average (0.07 eV, at worst 0.13, and 4 too high), and their changes between hosts by 17%, with the right sign in 13 of the 13 large ones. That met our marks for the heats of solution, solubilities and vacancies' binding or dissociation energies. Any other quantity here is unchecked. In tests, a still finer mesh moved solution and binding energies by up to 0.07 eV (6%) in eight cases, harder datasets at 600 eV by up to 0.04 eV (1%) in six, and a self-consistent density moved five solution energies by up to 0.03 eV (1%). Seventeen metals' vacancies were within 3% of a second program's. The fine mesh's own correction can be 0.6 eV (20 to 60%), so the other methods, which borrow it, aren't wholly independent. The cell's size wasn't tested. Relaxation volumes come from the coarse mesh, and were up to 12% off for five interstitials, and probably about 20% for copper's vacancy, though one doubtful test gave 50%.", "host": {"name": "Zr", "structure": "hexagonal close-packed", "space_group": "P6_3/mmc (194)", "r²SCAN lattice constants, Å": [3.245, 3.245, 5.156], "r²SCAN bulk modulus, under a uniform stretch with no relaxation, GPa": 96, "supercell": "96 sites, about 13 Å or more from their images"}, "forms": {"as an interstitial": {"solution energy, eV": {"from H₂ gas": {"static": {"r²SCAN": -0.55, "r²SCAN+rVV10": -0.58, "PBEsol": -0.57, "RPBE": -0.33}, "with zero-point energies": {"r²SCAN": -0.47, "r²SCAN+rVV10": -0.52, "PBEsol": -0.55, "RPBE": -0.24}}}, "agreement": "r²SCAN, r²SCAN+rVV10, PBEsol and RPBE put the static solution energy from H₂ gas from -0.58 to -0.33 eV, a spread of 45% of r²SCAN's value.", "log₁₀ of the solubility in this form": {"under H₂": {"100 °C": {"r²SCAN": 4.0, "r²SCAN+rVV10": 4.5, "PBEsol": 4.7, "RPBE": 0.9}, "400 °C": {"r²SCAN": 0.9, "r²SCAN+rVV10": 1.1, "PBEsol": 1.2, "RPBE": -0.9}, "800 °C": {"r²SCAN": -0.6, "r²SCAN+rVV10": -0.4, "PBEsol": -0.3, "RPBE": -1.6}}}, "r²SCAN's lowest form": {"note": "This is the lowest form only without vibrations. With zero-point energies one whose nearest atoms are 6 Zr lies 0.01 eV under it, and the values with vibrations count that one.", "form": "The guest lies 1.97 Å from the nearest site, which is one of Zr.", "guest's nearest atoms' distances, Å": {"Zr": [2.01, 2.01, 2.01, 2.05]}, "guest's Bader charge, e": -0.9, "guest's Bader volume, Å³": 6.6, "quanta of the guest's vibrations, meV": [135, 159, 159], "relaxation volume, Å³": 3.3, "strain energy of the fixed cell, eV": 0.0, "atoms around the guest (x y z from it, Å)": "Zr 1.66 -0.96 0.63; Zr -1.66 -0.96 0.63; Zr 0.00 1.91 0.63; Zr 0.00 0.00 -2.05; Zr 0.00 0.00 3.23; Zr 3.25 1.88 0.60; Zr -3.25 1.88 0.60; Zr 0.00 -3.75 0.60"}, "other low forms": [{"static energy over that form, eV": {"r²SCAN": 0.07, "r²SCAN+rVV10": 0.05, "PBEsol": 0.01, "RPBE": 0.08}, "in r²SCAN": {"form": "The guest lies 2.27 Å from the nearest site, which is one of Zr.", "guest's nearest atoms' distances, Å": {"Zr": [2.3, 2.3, 2.3, 2.3, 2.3, 2.3]}, "guest's Bader charge, e": -0.73, "guest's Bader volume, Å³": 6.4, "quanta of the guest's vibrations, meV": [96, 96, 107], "relaxation volume, Å³": 1.0, "strain energy of the fixed cell, eV": 0.0, "atoms around the guest (x y z from it, Å)": "Zr 0.00 1.90 -1.29; Zr -1.65 -0.95 -1.29; Zr 1.65 -0.95 -1.29; Zr -1.65 0.95 1.29; Zr 1.65 0.95 1.29; Zr 0.00 -1.90 1.29; Zr -3.26 1.88 -1.30; Zr 3.26 1.88 -1.30"}}]}, "at a vacancy": {"lone vacancy's formation energy, eV": {"r²SCAN": 2.3, "r²SCAN+rVV10": 2.39, "PBEsol": 2.18, "RPBE": 2.04}, "solution energy, with the making of the vacancy, eV": {"from H₂ gas": {"static": {"r²SCAN": 1.46, "r²SCAN+rVV10": 1.53, "PBEsol": 1.39, "RPBE": 1.46}, "with zero-point energies": {"r²SCAN": 1.52, "r²SCAN+rVV10": 1.58, "PBEsol": 1.46, "RPBE": 1.52}}}, "binding energy, eV": {"static": {"r²SCAN": 0.28, "r²SCAN+rVV10": 0.28, "PBEsol": 0.21, "RPBE": 0.25}, "with zero-point energies": {"r²SCAN": 0.31, "r²SCAN+rVV10": 0.29, "PBEsol": 0.18, "RPBE": 0.29}}, "agreement": "r²SCAN, r²SCAN+rVV10, PBEsol and RPBE put the static binding energy from 0.21 to 0.28 eV, a spread of 25% of r²SCAN's value.", "log₁₀ of the vacancies per host atom that would trap half of the guests": {"100 °C": {"r²SCAN": -4.5, "r²SCAN+rVV10": -4.5, "PBEsol": -3.1, "RPBE": -4.2}, "400 °C": {"r²SCAN": -2.7, "r²SCAN+rVV10": -2.6, "PBEsol": -1.9, "RPBE": -2.5}, "800 °C": {"r²SCAN": -1.8, "r²SCAN+rVV10": -1.8, "PBEsol": -1.3, "RPBE": -1.7}}, "log₁₀ of the solubility in this form, with vacancies in equilibrium": {"under H₂": {"100 °C": {"r²SCAN": -22.5, "r²SCAN+rVV10": -23.4, "PBEsol": -21.7, "RPBE": -22.5}, "400 °C": {"r²SCAN": -13.6, "r²SCAN+rVV10": -14.1, "PBEsol": -13.2, "RPBE": -13.7}, "800 °C": {"r²SCAN": -9.5, "r²SCAN+rVV10": -9.8, "PBEsol": -9.3, "RPBE": -9.6}}}, "in r²SCAN": {"form": "The guest lies 1.78 Å from the nearest site, which is one of Zr. Site with no atom of its own within 0.7 Å: Zr (1.8 Å from the guest).", "guest's nearest atoms' distances, Å": {"Zr": [2.01, 2.01, 2.14]}, "guest's Bader charge, e": -0.74, "guest's Bader volume, Å³": 8.7, "quanta of the guest's vibrations, meV": [88, 122, 173], "relaxation volume, Å³": -6.3, "strain energy of the fixed cell, eV": 0.01, "atoms around the guest (x y z from it, Å)": "Zr -1.75 0.91 -0.39; Zr -0.08 -1.97 -0.39; Zr -0.10 -0.06 2.14; Zr -0.12 -0.07 -2.99; Zr -0.16 3.65 -0.38; Zr 3.08 -1.96 -0.38; Zr 3.14 -0.07 2.17; Zr 1.51 2.75 2.17"}}}, "run_times": ["a perfect crystal, relaxed in r²SCAN in VASP, 3 runs (2 atoms): 58 to 210 s each on 32 vCPUs (AMD EPYC, Intel Xeon).", "a perfect crystal, relaxed in PBEsol in VASP, 2 runs (2 atoms): 96 to 105 s each on 32 vCPUs (AMD EPYC).", "a perfect crystal, relaxed in RPBE in VASP, 2 runs (2 atoms): 82 to 94 s each on 32 vCPUs (AMD EPYC).", "a perfect crystal, relaxed in r²SCAN+rVV10 in VASP, 2 runs (2 atoms): 216 to 293 s each on 32 vCPUs (AMD EPYC).", "a reference gas, relaxed in r²SCAN in VASP, with its vibrations (2 atoms): 197 s on 16 vCPUs (AMD EPYC).", "a reference gas, relaxed in PBEsol in VASP, with its vibrations (2 atoms): 195 s on 16 vCPUs (AMD EPYC).", "a reference gas, relaxed in RPBE in VASP, with its vibrations (2 atoms): 90 s on 16 vCPUs (AMD EPYC).", "a reference gas, relaxed in r²SCAN+rVV10 in VASP, with its vibrations (2 atoms): 550 s on 16 vCPUs (AMD EPYC).", "single points in r²SCAN and r²SCAN+rVV10 in VASP, with Bader charges by critic2, and r²SCAN's levels on the fine mesh, 7 runs (95 to 97 atoms): 3,842 to 11,557 s each on 32 vCPUs (AMD EPYC, Intel Xeon).", "a PBEsol single point in VASP, on the coarse mesh, 7 runs (95 to 97 atoms): 972 to 1,490 s each on 16 vCPUs (AMD EPYC, Intel Xeon).", "a RPBE single point in VASP, on the coarse mesh, 7 runs (95 to 97 atoms): 917 to 1,841 s each on 16 vCPUs (AMD EPYC, Intel Xeon).", "a search for forms and paths with the learned potential PET-MAD-S 1.6, which only proposes structures (97 atoms): 647 s on 8 vCPUs (AMD EPYC).", "a search for forms and paths with the learned potential PET-OMat-S 1.0, which only proposes structures (97 atoms): 477 s on 8 vCPUs (AMD EPYC).", "the choice of the next runs, with any further paths from the learned potential PET-MAD-S 1.6, 4 runs: 2 to 3 s each on 4 vCPUs (AMD EPYC, Intel Xeon).", "a r²SCAN single point in VASP, to screen a proposed structure, 14 runs (95 to 97 atoms): 1,100 to 3,136 s each on 16 vCPUs (AMD EPYC, Intel Xeon).", "a r²SCAN relaxation in VASP, with the guest's force constants, 5 runs (96 to 97 atoms): 3,044 to 7,795 s each on 32 vCPUs (AMD EPYC).", "a r²SCAN search for a saddle in VASP, with the guest's force constants and a descent to its ends, 2 runs (97 atoms): 6,766 to 12,835 s each on 32 vCPUs (AMD EPYC, Intel Xeon).", "PBEsol single points in VASP, with and without spin, 3 runs (96 to 97 atoms): 2,700 to 3,084 s each on 16 vCPUs (AMD EPYC).", "a search for single sites' forms with the learned potential PET-MAD-S 1.6, which only proposes structures (95 atoms): 101 s on 4 vCPUs (AMD EPYC).", "a search for single sites' forms with the learned potential PET-OMat-S 1.0, which only proposes structures (95 atoms): 94 s on 4 vCPUs (AMD EPYC).", "a r²SCAN relaxation in VASP (95 atoms): 2,806 s on 32 vCPUs (Intel Xeon).", "a search for the guest's forms at a vacancy with the learned potential PET-MAD-S 1.6, which only proposes structures (96 atoms): 170 s on 8 vCPUs (AMD EPYC).", "a search for the guest's forms at a vacancy with the learned potential PET-OMat-S 1.0, which only proposes structures (96 atoms): 100 s on 8 vCPUs (AMD EPYC)."]}